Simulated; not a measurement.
{"material": "P-3m1 HfS₂(0001) on Cmcm BaPdS₂(110)", "family": "junctions of semiconductors and insulators", "design": {"substrate": "BaPdS2", "film": "HfS2", "fit": 1}, "method": "One abrupt interface between two stoichiometric slabs in vacuum, at 0 K, with the film strained to the substrate. Indices are on the axes of each space group's standard setting. Each crystal was relaxed beforehand in r²SCAN+rVV10 in VASP. The learned potential PET-MAD ranked its faces and endings, and with D3 chose the arrangement, and but for magnetic metals and some other magnets set the film's thinning and inner displacements and each slab's far face, which DFT holds as they are. r²SCAN+rVV10 in our DFT code (PAW, 480 eV, dipole correction) relaxed up to 6 Å on each side of the interface, and the same atoms of each slab alone, for up to three pairs of endings. The values are those of the pair with the highest work of separation less the cost of its two cuts, which is the potential's less what the bare slabs gain in DFT. Band edges are those of the unstrained bulk crystals in HSE06, plus any spin–orbit shift from r²SCAN in VASP, lined up by the atoms' potentials in each slab's middle, and followed to the interface along any field there.", "check_against_measurements": {"summary": "The valence offsets were compared with published measurements on 103 pairs, whatever face was measured, and the conduction offsets on 40, many of them derived from measured gaps. They were 0.91 and 0.93 eV off (root mean square). Half of the valence offsets were within 0.38 eV, but 19 missed by over 1 eV, and the worst by 3.9 eV. Sorted afterwards, those with a face that is said to be made neutral by a partly filled plane, or with a warning of a field, did no better than predicting no change, and those with a gap of over 6 eV were about 1.2 eV off. The work and the dipole are unchecked. About a fifth of the library was added after this comparison: most of its magnets, ordered alloys and semimetals, every crystal of over 24 atoms, and those with Pr, Nd or a noble gas.", "properties": {"valence offset": {"bar": "missed, with a mean error in a change of 0.92 eV, against a bar of 0.35 and 1.76 for predicting no change", "least_change_taken_as_resolved": "0.95 eV"}, "conduction offset": {"bar": "missed, with a mean error in a change of 0.70 eV, against a bar of 0.35 and 1.42 for predicting no change", "least_change_taken_as_resolved": "0.95 eV"}}}, "warnings": ["Nothing tests how far the two crystals would react in time, or whether this interface could be grown. Other faces, endings or oxygen contents can give very different values."], "caution": "Some of these results are doubtful; see the notes after them.", "substrate": {"formula": "BaPdS2", "space_group": "Cmcm", "lattice_lengths_A": [6.777, 10.667, 5.605], "face": "(110)", "cells_in_the_ending": 1, "outer_planes_before_relaxing": "BaS, S at 1.2 Å, Pd₂ at 2.0 Å, S at 2.8 Å", "on_the_relaxed_bare_face": "each element's outermost atom lies at a depth of 0.0 Å for S, 0.2 Å for Ba and 1.9 Å for Pd", "hse06_gap_eV": 1.2, "r2scan_rvv10_gap_without_spin_orbit_coupling_eV": 0.33, "spin_orbit_coupling_included": true, "bare_ionisation_energy_eV": 4.14, "bare_electron_affinity_eV": 2.94}, "film": {"formula": "HfS2", "space_group": "P-3m1", "lattice_lengths_A": [3.63, 3.63, 5.885], "face": "(0001)", "cells_in_the_ending": 1, "outer_planes_before_relaxing": "S, Hf at 1.4 Å, S at 2.9 Å", "on_the_relaxed_bare_face": "each element's outermost atom lies at a depth of 0.0 Å for S and 1.4 Å for Hf", "note": "The lattice lengths are the unstrained crystal's, and the bare levels the strained film's.", "hse06_gap_eV": 1.85, "r2scan_rvv10_gap_without_spin_orbit_coupling_eV": 1.33, "spin_orbit_coupling_included": true, "bare_ionisation_energy_eV": 6.89, "bare_electron_affinity_eV": 5.05}, "fit": "6 cells of HfS₂(0001) on 2 of BaPdS₂(110), with [1-100] along [1-10], in 70.8 Å² and 136 atoms; the film is strained by +2.9% and +0.5% in the plane and −1.0% along its normal", "values": {"valence_offset_eV": -1.19, "conduction_offset_eV": -0.54, "work_of_separation_J_per_m2": 0.39, "shortest_distance_across_A": 3.36, "interface_dipole_eV": 1.57, "alignment": "staggered (type II), with the lower conduction edge in HfS₂ and the higher valence edge in BaPdS₂"}, "standard_errors": {"valence_offset_eV": 0.2, "conduction_offset_eV": 0.2, "interface_dipole_eV": 0.2}, "definitions": {"valence_offset_eV": "The film's valence edge less the substrate's.", "conduction_offset_eV": "The film's conduction edge less the substrate's.", "work_of_separation_J_per_m2": "The energy to part the interface into two relaxed slabs, with the film still strained.", "shortest_distance_across_A": "The shortest distance between an atom of the substrate and one of the film.", "interface_dipole_eV": "How far joining raises the film's levels against the substrate's, from where a common vacuum level puts them.", "standard_errors": "Rough allowances for tied endings, a field in a slab, charge in r²SCAN's bands or a semimetal's gap on the k-mesh. They aren't statistical, and leave out the method's own error."}, "search": ["the learned potential PET-MAD, with D3's dispersion, relaxed 32 placings, and has a work of separation of 0.51 J/m² for this one", "BaPdS₂ ends, before relaxing and in one cell of its face, in BaS, S at 1.2 Å, Pd₂ at 2.0 Å, S at 2.8 Å", "HfS₂ ends, before relaxing and in one cell of its face, in S, Hf at 1.4 Å, S at 2.9 Å"], "other_endings": [], "bonding": "shortest distance across 3.36 Å (S–Ba, the film's atom first); contacts within 1.17 times their covalent radii and 0.7 Å of both atoms' shortest: S–Ba 5.6 per nm² at 3.36–3.47 Å", "structure": {"cell_A": [[0.0, 6.319, 0.0], [-11.21, 0.0, 0.0], [0.0, 0.0, 57.6]], "symbols": "Ba S S Pd Pd S S Ba Ba S S Pd Pd S S Ba Ba S S Pd Pd S S Ba Ba S S Pd Pd S S Ba Ba S S Pd Pd S S Ba Ba S S Pd Pd S S Ba Ba S S Pd Pd S S Ba Ba S S Pd Pd S S Ba S Hf S S Hf S S Hf S S Hf S S Hf S S Hf S S Hf S S Hf S S Hf S S Hf S S Hf S S Hf S S Hf S S Hf S S Hf S S Hf S S Hf S S Hf S S Hf S S Hf S S Hf S S Hf S S Hf S S Hf S", "substrate_atoms": 64, "positions_from_the_learned_potential_A": [[-1.4, 1.13, 6.95], [-1.4, 4.35, 6.74], [-4.2, 6.27, 7.77], [-2.81, 4.51, 8.62], [-5.59, 4.5, 8.62], [-1.4, 2.8, 9.49], [-4.2, 4.59, 10.57], [-4.2, 1.38, 10.68], [-1.4, 4.12, 12.38], [-1.4, 0.94, 12.47], [-4.2, 2.68, 13.57], [-2.8, 0.95, 14.38], [-5.6, 0.95, 14.38], [-1.4, 5.54, 15.19], [-4.2, 0.96, 16.29], [-4.2, 4.1, 16.38], [-1.4, 0.49, 18.1], [-1.4, 3.63, 18.19], [-4.2, 5.36, 19.29], [-2.8, 3.63, 20.1], [-5.6, 3.63, 20.1], [-1.4, 1.9, 20.91], [-4.2, 3.64, 22.01], [-4.2, 0.46, 22.1], [-1.4, 3.16, 23.85], [-1.39, 6.27, 23.81], [-4.2, 1.79, 25.0], [-2.78, 0.04, 25.78], [-5.6, 0.03, 25.79], [-1.39, 4.61, 26.66], [-4.18, 0.14, 27.61], [-4.22, 3.37, 27.72], [-7.0, 1.13, 6.95], [-7.01, 4.35, 6.74], [-9.81, 6.27, 7.77], [-8.41, 4.51, 8.62], [-11.2, 4.5, 8.62], [-7.0, 2.8, 9.49], [-9.81, 4.59, 10.57], [-9.81, 1.38, 10.68], [-7.01, 4.12, 12.38], [-7.01, 0.94, 12.47], [-9.81, 2.68, 13.57], [-8.41, 0.95, 14.38], [0.0, 0.95, 14.38], [-7.01, 5.54, 15.19], [-9.81, 0.96, 16.29], [-9.81, 4.1, 16.38], [-7.01, 0.49, 18.1], [-7.01, 3.63, 18.19], [-9.81, 5.36, 19.29], [-8.41, 3.63, 20.1], [0.0, 3.63, 20.1], [-7.01, 1.9, 20.91], [-9.81, 3.64, 22.01], [-9.81, 0.46, 22.1], [-7.0, 3.16, 23.85], [-7.0, 6.28, 23.83], [-9.8, 1.79, 25.0], [-8.39, 0.04, 25.8], [-0.0, 0.03, 25.78], [-7.0, 4.62, 26.68], [-9.82, 0.15, 27.62], [-9.78, 3.39, 27.72], [-6.91, 6.2, 50.86], [-5.05, 0.93, 49.45], [-5.05, 5.13, 48.05], [-6.91, 6.16, 45.03], [-5.04, 0.88, 43.63], [-5.04, 5.08, 42.22], [-6.91, 6.16, 39.21], [-5.04, 0.88, 37.8], [-5.04, 5.08, 36.39], [-6.92, 6.11, 33.38], [-5.06, 0.83, 32.0], [-5.04, 5.01, 30.6], [-10.65, 6.2, 50.86], [-8.78, 0.93, 49.45], [-8.78, 5.13, 48.05], [-10.65, 6.16, 45.03], [-8.78, 0.88, 43.63], [-8.78, 5.08, 42.22], [-10.65, 6.16, 39.21], [-8.78, 0.88, 37.8], [-8.78, 5.08, 36.39], [-10.64, 6.13, 33.4], [-8.78, 0.83, 31.99], [-8.79, 5.01, 30.6], [-8.78, 3.04, 50.86], [-6.92, 4.09, 49.45], [-6.91, 1.97, 48.05], [-8.78, 3.0, 45.03], [-6.91, 4.04, 43.63], [-6.91, 1.92, 42.22], [-8.78, 3.0, 39.21], [-6.91, 4.04, 37.8], [-6.91, 1.92, 36.39], [-8.78, 2.93, 33.41], [-6.92, 3.98, 32.02], [-6.92, 1.88, 30.54], [-3.18, 6.2, 50.86], [-1.31, 0.93, 49.45], [-1.31, 5.13, 48.05], [-3.17, 6.16, 45.03], [-1.31, 0.88, 43.63], [-1.31, 5.08, 42.22], [-3.17, 6.16, 39.21], [-1.31, 0.88, 37.8], [-1.31, 5.08, 36.39], [-3.19, 6.13, 33.4], [-1.32, 0.81, 32.01], [-1.31, 5.02, 30.6], [-1.31, 3.04, 50.86], [-10.65, 4.09, 49.45], [-10.65, 1.97, 48.05], [-1.31, 3.0, 45.03], [-10.65, 4.04, 43.63], [-10.65, 1.92, 42.22], [-1.31, 3.0, 39.21], [-10.65, 4.04, 37.8], [-10.65, 1.92, 36.39], [-1.31, 2.93, 33.43], [-10.66, 4.0, 32.07], [-10.66, 1.89, 30.59], [-5.04, 3.04, 50.86], [-3.18, 4.09, 49.45], [-3.18, 1.97, 48.05], [-5.04, 3.0, 45.03], [-3.17, 4.04, 43.63], [-3.17, 1.92, 42.22], [-5.04, 3.0, 39.21], [-3.17, 4.04, 37.8], [-3.17, 1.92, 36.39], [-5.06, 2.93, 33.41], [-3.17, 3.99, 32.06], [-3.17, 1.89, 30.59]], "relaxed_positions_A": [[-1.4, 1.13, 6.95], [-1.4, 4.35, 6.74], [-4.2, 6.27, 7.77], [-2.81, 4.51, 8.62], [-5.59, 4.5, 8.62], [-1.4, 2.8, 9.49], [-4.2, 4.59, 10.57], [-4.2, 1.38, 10.68], [-1.4, 4.12, 12.38], [-1.4, 0.94, 12.47], [-4.2, 2.68, 13.57], [-2.8, 0.95, 14.38], [-5.6, 0.95, 14.38], [-1.4, 5.54, 15.19], [-4.2, 0.96, 16.29], [-4.2, 4.1, 16.38], [-1.4, 0.49, 18.1], [-1.4, 3.63, 18.19], [-4.2, 5.36, 19.29], [-2.8, 3.63, 20.1], [-5.6, 3.63, 20.1], [-1.4, 1.9, 20.91], [-4.2, 3.64, 22.01], [-4.2, 0.46, 22.1], [-1.4, 3.16, 23.85], [-1.39, 6.28, 23.84], [-4.2, 1.77, 25.0], [-2.79, 0.02, 25.8], [-5.6, 0.02, 25.81], [-1.4, 4.61, 26.67], [-4.18, 0.13, 27.64], [-4.21, 3.36, 27.7], [-7.0, 1.13, 6.95], [-7.01, 4.35, 6.74], [-9.81, 6.27, 7.77], [-8.41, 4.51, 8.62], [-11.2, 4.5, 8.62], [-7.0, 2.8, 9.49], [-9.81, 4.59, 10.57], [-9.81, 1.38, 10.68], [-7.01, 4.12, 12.38], [-7.01, 0.94, 12.47], [-9.81, 2.68, 13.57], [-8.41, 0.95, 14.38], [0.0, 0.95, 14.38], [-7.01, 5.54, 15.19], [-9.81, 0.96, 16.29], [-9.81, 4.1, 16.38], [-7.01, 0.49, 18.1], [-7.01, 3.63, 18.19], [-9.81, 5.36, 19.29], [-8.41, 3.63, 20.1], [0.0, 3.63, 20.1], [-7.01, 1.9, 20.91], [-9.81, 3.64, 22.01], [-9.81, 0.46, 22.1], [-7.0, 3.16, 23.85], [-7.0, 6.28, 23.86], [-9.8, 1.77, 25.0], [-8.4, 0.02, 25.81], [-0.0, 0.03, 25.8], [-7.0, 4.62, 26.69], [-9.82, 0.14, 27.64], [-9.79, 3.37, 27.69], [-6.92, 6.2, 50.89], [-5.05, 0.93, 49.49], [-5.05, 5.13, 48.08], [-6.91, 6.16, 45.07], [-5.05, 0.88, 43.67], [-5.05, 5.08, 42.26], [-6.91, 6.16, 39.24], [-5.05, 0.88, 37.84], [-5.05, 5.08, 36.43], [-6.92, 6.11, 33.39], [-5.06, 0.83, 31.99], [-5.04, 5.01, 30.59], [-10.65, 6.2, 50.89], [-8.79, 0.93, 49.49], [-8.79, 5.13, 48.08], [-10.65, 6.16, 45.07], [-8.78, 0.88, 43.67], [-8.78, 5.08, 42.26], [-10.65, 6.16, 39.24], [-8.78, 0.88, 37.84], [-8.78, 5.08, 36.43], [-10.65, 6.13, 33.41], [-8.78, 0.82, 31.98], [-8.8, 5.01, 30.59], [-8.78, 3.04, 50.89], [-6.92, 4.09, 49.49], [-6.92, 1.97, 48.08], [-8.78, 3.0, 45.07], [-6.91, 4.04, 43.67], [-6.91, 1.92, 42.26], [-8.78, 3.0, 39.24], [-6.91, 4.04, 37.84], [-6.91, 1.92, 36.43], [-8.78, 2.93, 33.42], [-6.92, 3.97, 32.01], [-6.92, 1.88, 30.53], [-3.18, 6.2, 50.89], [-1.32, 0.93, 49.49], [-1.31, 5.13, 48.08], [-3.18, 6.16, 45.07], [-1.31, 0.88, 43.67], [-1.31, 5.08, 42.26], [-3.18, 6.16, 39.24], [-1.31, 0.88, 37.84], [-1.31, 5.08, 36.43], [-3.19, 6.13, 33.41], [-1.32, 0.81, 32.0], [-1.31, 5.02, 30.59], [-1.31, 3.04, 50.89], [-10.66, 4.09, 49.49], [-10.66, 1.97, 48.08], [-1.31, 3.0, 45.07], [-10.65, 4.04, 43.67], [-10.65, 1.92, 42.26], [-1.31, 3.0, 39.24], [-10.65, 4.04, 37.84], [-10.65, 1.92, 36.43], [-1.32, 2.93, 33.44], [-10.67, 3.99, 32.05], [-10.67, 1.88, 30.58], [-5.05, 3.04, 50.89], [-3.18, 4.09, 49.49], [-3.18, 1.97, 48.08], [-5.05, 3.0, 45.07], [-3.18, 4.04, 43.67], [-3.18, 1.92, 42.26], [-5.05, 3.0, 39.24], [-3.18, 4.04, 37.84], [-3.18, 1.92, 36.43], [-5.06, 2.93, 33.42], [-3.17, 3.99, 32.05], [-3.17, 1.88, 30.57]], "largest_force_eV_per_A": 0.018}, "notes_on_the_results": {"warnings": ["In r²SCAN's narrower gaps the two crystals' bands overlap, so charge that passes between them may make the offsets too small."]}, "run_times": ["structure search with the learned potential PET-MAD and D3 (136 atoms): 98 s on 16 vCPUs (Intel Xeon).", "r²SCAN+rVV10 potentials and edges of a bulk crystal in our DFT code, 2 runs (3 to 8 atoms): 5 to 9 s each on 16 vCPUs (AMD EPYC, Intel Xeon).", "HSE06 band edges of a bulk crystal in our DFT code, 2 runs (3 to 8 atoms): 8 to 12 s each on 16 vCPUs (AMD EPYC).", "r²SCAN+rVV10 relaxation of a slab in our DFT code, 3 runs (64 to 136 atoms): 43 to 367 s each on 16 vCPUs (Intel Xeon).", "r²SCAN+rVV10 single point of a slab in our DFT code, 3 runs (64 to 136 atoms): 45 to 295 s each on 16 vCPUs (AMD EPYC, Intel Xeon)."]}